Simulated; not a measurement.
{"formula": "La2Pt9Al16", "space_group": "Immm", "property": "Bader charges", "method": {"name": "r²SCAN, with Bader's analysis of the density", "program": "our DFT code", "known_error": "In our tests on over 100 crystals, our DFT code's and VASP's mean charges of an element differed by 0.01 e in the median, and by about 0.3 e at most, in perchlorates, where our DFT code's match a calculation with all the electrons."}, "notes": ["Sites are numbered by element in the order of the structure's list, and are given only where an element's atoms differ by 0.05 e or more.", "A Bader charge is not an oxidation state: in a salt it's usually smaller, and in an alloy it also counts how the atoms share the space.", "Our own script averages the atoms' charges, and gives any maximum of the density on a bond between two like atoms of a non-metal or metalloid to those atoms.", "Electrons between the atoms, as in an electride, count as an atom's unless the density has a maximum there.", "The values leave out spin–orbit coupling."], "structure": {"cell": {"a": 4.165, "b": 11.988, "c": 18.302}, "sites": [["La", "4i", 0, 0, 0.2278], ["Pt", "2a", 0, 0, 0], ["Pt", "4h", 0, 0.2485, 0.5], ["Pt", "4j", 0.5, 0, 0.3766], ["Pt", "8l", 0, 0.3126, 0.3409], ["Al", "4g", 0, 0.3862, 0], ["Al", "4j", 0.5, 0, 0.0856], ["Al", "8l", 0, 0.1179, 0.3928], ["Al", "8l", 0, 0.1717, 0.0786], ["Al", "8l", 0, 0.3066, 0.2039]], "relaxed_in": "r²SCAN", "starting_structure": "a guess, made by putting other elements into another crystal's structure, and relaxing or resizing it with learned potentials"}, "values": {"mean_charges_e": {"La": 1.56, "Pt": -3.69, "Al": 1.88}, "charges_of_unlike_sites_e": {"Pt1": -3.81, "Pt2": -3.02, "Pt3": -4.31, "Pt4": -3.69, "Al1": 1.89, "Al2": 1.82, "Al3": 1.98, "Al4": 1.93, "Al5": 1.76}, "mean_basin_volumes_Å3": {"La": 21.4, "Pt": 33.7, "Al": 7.0}}, "ground_state": {"method": "r²SCAN", "program": "our DFT code", "energy_above_hull_meV_per_atom": 0, "magnetic_order": "none"}, "run_times": {"this_property": ["Our DFT code, r²SCAN single point with Bader charges (27 atoms, 216 k-points): 36 s on 16 vCPUs (AMD EPYC)."]}}